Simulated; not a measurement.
{"property": "local vibrational modes of a defect", "host": "silicon", "formula": "Si", "defect": "Pd on a site of Si paired with an interstitial H", "symbol": "Pd_Si–H_i", "charge": "0", "space_group_of_the_host": "Fd-3m", "series": ["Local modes of an interstitial H paired with another defect, in silicon", "Local modes of Pd_Si–H_i in silicon, by charge", "Local modes of Pd_Si–H_i(0) across hosts"], "method": "Every value is calculated by DFT, and not measured, in the plane-wave PAW program VASP 6.6.1, and is in the meta-GGA r²SCAN unless it's under another method's name. The cell has 216 sites, on the lattice of r²SCAN in our DFT code, with one mean-value k-point, a cutoff of 500 eV and the PAW files H_GW, Pd_sv_GW and Si. Each run began with a rough one in PBEsol. The form and spin that it starts from were the lowest at this charge in HSE06, in a search of many sites, shapes and spins in our DFT code, on an earlier build, in which this charge is stable for some Fermi levels. That leaves out states whose carrier spreads into the host's bands. Such a search misses a lower form in about 4% of cases. r²SCAN relaxed that start, and moved the light atom (H#1) by ±0.02 Å along three axes. The other force constants began as the perfect supercell's in r²SCAN, with guessed springs for new bonds. Those that a local mode needs were then calculated, by further moves along it, until at least 95% of it lay along calculated moves. That analysis is by our own code. To compare methods, r²SCAN, the screened hybrid HSE06 and the GGAs PBEsol and RPBE were each set to relax the defect in a cell of 64 sites with one k-point, and to move it there along the highest of those modes, up to three (only the highest of a degenerate set), allowing for a small change in their shape. All keep that one lattice. Each method's own would change its values. A stretch's anharmonic levels solve Schrödinger's equation on r²SCAN's curve along that mode alone. That leaves out its coupling to bends, rotation and the neighbours' own motion, which matters most for H between two atoms or in a strong hydrogen bond. There is no dispersion term, spin–orbit coupling, temperature or zero-point expansion of the lattice.", "lab_check": "For modes of H, r²SCAN passed a check against 43 measured lines, mostly stretches, in Si, Ge, III–V and II–VI compounds and oxides. Taking the anharmonic fundamental where one is given, it was 3.3% off on average and 12% at worst, and its changes between defects in one host were 15% off, with the right sign in all 61 that were over 3%. Ten of those stretches have only a harmonic value, which was 5% too high on average. With the same anharmonic shifts, HSE06 was about 4% off (mostly too high), PBEsol 6% (mostly too low) and RPBE 3%. Over both H and heavier atoms, 45 isotope shifts were 4.6% off. Most of the measured lines were read in abstracts, reviews and tables, and no mode in a gap of the host's bands was among them.", "known_error": "In four defects in silicon, a 2×2×2 k-mesh changed the local modes in this cell by at most 1.3%. But it changed the two of H beside Pt by 6% and 25%, and H beside Ag didn't converge on it, so a defect with a deep level and a soft bond can be much further off. Harder PAW files at 950 eV changed 115 defects' modes by 0.5% on average and 7% at most. Moving every atom changed three defects' by at most 0.2%. A mode near a band's edge can count as local in one cell and not in another, and one can be missed if it's weakly localised, above all in a gap, or if it lies mostly on a displaced neighbour. Under 1,000 cm⁻¹ HSE06's values, which come from its forces, are now and then rough. ", "definitions": "A local mode here lies outside the perfect crystal's phonon bands (over 1% above their top, or in a gap and 2.5% clear of them), and has at least 30% of its kinetic energy on the light atoms and their neighbours. The defect's other atoms may have modes of their own, which are given apart, and only where they were calculated and lie over 2% above the bands. The point group is that of the atoms within about 3 Å of the defect, to 0.05 Å. Modes that it makes degenerate are given as one, at their mean, since the cell's shape and its k-points can split them, and can lower the point group too. Wavenumbers are harmonic unless they're called anharmonic, and are for each element's commonest isotope. Whether a mode shows in infrared absorption or Raman scattering isn't calculated. A light atom's force constants and own wavenumbers are with every other atom held, along its three principal axes, and aren't lines of a spectrum. Its quartiles are those of the wavenumbers among which its kinetic energy along that axis is shared once all atoms move. Inside the host's bands these are rough, since they rest mostly on the perfect crystal's force constants, and are no sharp lines. A small v is a vacancy.", "structure_in_r²SCAN": {"shape": "One Pd lies on a 4-fold site of Si, with 1 H at 1.67 Å and 4 Si at 2.34 to 2.43 Å. One H lies between the sites, with 1 Pd at 1.67 Å and 1 Si at 1.71 Å. Those two atoms are 1.67 Å apart.", "point_group": "C1", "atoms_Å": {"H#1": "0.000 0.000 0.000", "Pd#2": "-0.353 0.909 -1.350", "Si#3": "-1.581 -0.646 0.052"}, "largest_force_left_eV/Å": 0.006}, "electrons_in_r²SCAN": {"net_spin_μB": 1, "moments_in_the_atoms'_spheres_μB": {"Pd#2": 0.08}, "least_gap_within_one_spin_at_the_k_point_eV": 0.39, "energies_of_other_net_spins_above_it_unrelaxed_with_64_sites_and_one_k_point_eV": {"3 μB": 1.1}}, "top_of_the_host's_phonon_bands_in_r²SCAN": "519 cm⁻¹, from the force constants of a perfect cell of 216 sites.", "local_modes": [{"r²SCAN_wavenumber_cm⁻¹": 1664, "degeneracy": 1, "lies": "220% above the host's phonon bands", "motion": "It mainly stretches Pd#2–H#1.", "shares_of_its_kinetic_energy": {"H#1": 0.99}, "moves_for_a_longest_of_1": {"H#1": "0.37 -0.48 0.79"}, "changes_of_bonds_with_those_moves": {"H#1–Pd#2": 0.99, "H#1–Si#3": 0.14}, "direction_of_H#1's_move": "18° from a ⟨111⟩ direction", "isotopes_in_r²SCAN": [{"change": "D in place of H at H#1", "wavenumber_cm⁻¹": 1182, "shift_cm⁻¹": -482.5, "ratio_of_H's_to_D's": 1.408}], "anharmonic_in_r²SCAN": {"fundamental_cm⁻¹": 1612, "change_from_the_harmonic_%": -3.1, "first_overtone_cm⁻¹": 3169, "fundamental_with_D_cm⁻¹": 1156, "ratio_of_H's_to_D's": 1.395, "change_in_Pd#2–H#1_in_Å_and_energy_in_eV": ["-0.357 1.173", "-0.179 0.218", "0.000 0.000", "0.179 0.132", "0.357 0.422", "0.536 0.765"], "notes": ["Of the terms that are left out, the neighbours' giving way to its mean pull would by itself lower it by roughly 2%."]}, "by_method_with_64_sites_and_one_k_point_cm⁻¹": {"r²SCAN": 1620, "HSE06": 1641, "PBEsol": 1614, "RPBE": 1565}, "methods'_range_as_%_of_their_mean": 4.7}, {"r²SCAN_wavenumber_cm⁻¹": 1020, "degeneracy": 1, "lies": "96% above the host's phonon bands", "motion": "It mainly stretches Si#3–H#1.", "shares_of_its_kinetic_energy": {"H#1": 0.95, "Si#3": 0.04}, "moves_for_a_longest_of_1": {"H#1": "0.90 0.41 -0.18"}, "changes_of_bonds_with_those_moves": {"H#1–Pd#2": -0.17, "H#1–Si#3": 1.03}, "direction_of_H#1's_move": "23° from a ⟨110⟩ direction", "isotopes_in_r²SCAN": [{"change": "D in place of H at H#1", "wavenumber_cm⁻¹": 741, "shift_cm⁻¹": -278.6, "ratio_of_H's_to_D's": 1.376}, {"change": "³⁰Si in place of ²⁸Si at Si#3", "wavenumber_cm⁻¹": 1018, "shift_cm⁻¹": -1.5}], "note": "In a cell of 64 sites with one k-point it changed its shape, or by over 6%, so its value is less sure, and the methods aren't compared on it."}], "light_atoms_in_r²SCAN": [{"atom": "H#1", "neighbours_Å": {"Pd#2": 1.665, "Si#3": 1.709}, "angle_between_them_°": 92, "principal_axes": [{"axis": "-0.37 0.49 -0.79", "force_constant_eV/Å²": 10.2, "own_wavenumber_cm⁻¹": 1658, "quartiles_cm⁻¹": [1660, 1660, 1660]}, {"axis": "0.90 0.40 -0.17", "force_constant_eV/Å²": 3.68, "own_wavenumber_cm⁻¹": 996, "quartiles_cm⁻¹": [1020, 1020, 1020]}, {"axis": "-0.24 0.78 0.58", "force_constant_eV/Å²": 0.46, "own_wavenumber_cm⁻¹": 354, "quartiles_cm⁻¹": [330, 360, 380]}], "harmonic_zero_point_energy_saved_by_D_meV": 54}], "bonds_by_method_with_64_sites_and_one_k_point_Å": {"H#1–Pd#2": {"r²SCAN": 1.67, "HSE06": 1.668, "PBEsol": 1.668, "RPBE": 1.686}}, "host_crystal": {"primitive_cell_Å": ["0.0000 2.7221 -2.7221", "-2.7221 -2.7221 0.0000", "0.0000 2.7221 2.7221"], "supercell_matrices": {"216 sites": [[-3, -6, -3], [-3, 0, 3], [-3, 0, -3]], "64 sites": [[-2, -4, -2], [-2, 0, 2], [-2, 0, -2]]}}, "run_times": ["r²SCAN relaxation, force constants and local modes, in VASP, in the main cell (217 atoms): 8,468 s on 32 vCPUs (AMD EPYC).", "r²SCAN relaxation and displacements, in VASP, in the small cell (65 atoms): 1,089 s on 16 vCPUs (AMD EPYC).", "HSE06 relaxation and displacements, in VASP, in the small cell (65 atoms): 792 s on 32 vCPUs (Intel Xeon).", "PBEsol relaxation and displacements, in VASP, in the small cell (65 atoms): 487 s on 16 vCPUs (AMD EPYC).", "RPBE relaxation and displacements, in VASP, in the small cell (65 atoms): 347 s on 16 vCPUs (AMD EPYC).", "r²SCAN single point at another spin, in VASP, in the small cell (65 atoms): 149 s on 16 vCPUs (AMD EPYC)."]}